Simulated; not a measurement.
{"material": "I4/mmm Th₂N₂Te(101) on F-43m AlAs(110)", "family": "junctions of semiconductors and insulators", "design": {"substrate": "AlAs", "film": "Th2N2Te", "fit": 1}, "method": "One abrupt interface between two stoichiometric slabs in vacuum, at 0 K, with the film strained to the substrate. Indices are on the axes of each space group's standard setting. Each crystal was relaxed beforehand in r²SCAN+rVV10 in VASP. The learned potential PET-MAD ranked its faces and endings, and with D3 chose the arrangement, and but for magnetic metals and some other magnets set the film's thinning and inner displacements and each slab's far face, which DFT holds as they are. r²SCAN+rVV10 in our DFT code (PAW, 480 eV, dipole correction) relaxed up to 6 Å on each side of the interface, and the same atoms of each slab alone, for up to three pairs of endings. The values are those of the pair with the highest work of separation less the cost of its two cuts, which is the potential's less what the bare slabs gain in DFT. Band edges are those of the unstrained bulk crystals in HSE06, plus any spin–orbit shift from r²SCAN in VASP, lined up by the atoms' potentials in each slab's middle, and followed to the interface along any field there.", "check_against_measurements": {"summary": "The valence offsets were compared with published measurements on 103 pairs, whatever face was measured, and the conduction offsets on 40, many of them derived from measured gaps. They were 0.91 and 0.93 eV off (root mean square). Half of the valence offsets were within 0.38 eV, but 19 missed by over 1 eV, and the worst by 3.9 eV. Sorted afterwards, those with a face that is said to be made neutral by a partly filled plane, or with a warning of a field, did no better than predicting no change, and those with a gap of over 6 eV were about 1.2 eV off. The work and the dipole are unchecked. About a fifth of the library was added after this comparison: most of its magnets, ordered alloys and semimetals, every crystal of over 24 atoms, and those with Pr, Nd or a noble gas.", "properties": {"valence offset": {"bar": "missed, with a mean error in a change of 0.92 eV, against a bar of 0.35 and 1.76 for predicting no change", "least_change_taken_as_resolved": "0.95 eV"}, "conduction offset": {"bar": "missed, with a mean error in a change of 0.70 eV, against a bar of 0.35 and 1.42 for predicting no change", "least_change_taken_as_resolved": "0.95 eV"}}}, "known_limit": "Our DFT code often warns that a k-mesh, which is shifted off Γ, lacks the crystal's symmetry. For 107 bulk crystals with that warning, the HSE06 gaps were within 0.1 eV of VASP's. Its effect on the slabs is untested.", "warnings": ["Nothing tests how far the two crystals would react in time, or whether this interface could be grown. Other faces, endings or oxygen contents can give very different values."], "caution": "Some of these results are doubtful; see the notes after them.", "substrate": {"formula": "AlAs", "space_group": "F-43m", "lattice_lengths_A": [5.667, 5.667, 5.667], "face": "(110)", "cells_in_the_ending": 1, "outer_planes_before_relaxing": "AlAs, AlAs at 2.0 Å", "on_the_relaxed_bare_face": "each element's outermost atom lies at a depth of 0.0 Å for As and 0.7 Å for Al", "hse06_gap_eV": 1.98, "r2scan_rvv10_gap_without_spin_orbit_coupling_eV": 1.76, "spin_orbit_coupling_included": true, "bare_ionisation_energy_eV": 5.74, "bare_electron_affinity_eV": 3.76}, "film": {"formula": "Th2N2Te", "space_group": "I4/mmm", "lattice_lengths_A": [4.096, 4.096, 13.086], "face": "(101)", "cells_in_the_ending": 1, "outer_planes_before_relaxing": "Th, N at 0.3 Å, Te at 1.3 Å, N at 2.3 Å", "on_the_relaxed_bare_face": "each element's outermost atom lies at a depth of 0.0 Å for Th, 0.1 Å for N and 1.2 Å for Te", "note": "The lattice lengths are the unstrained crystal's, and the bare levels the strained film's.", "hse06_gap_eV": 2.05, "r2scan_rvv10_gap_without_spin_orbit_coupling_eV": 1.98, "spin_orbit_coupling_included": true, "bare_ionisation_energy_eV": 3.08, "bare_electron_affinity_eV": 1.03}, "fit": "5 cells of Th₂N₂Te(101) on 6 of AlAs(110), with [15-1] along [1-1-4], in 136.3 Å² and 233 atoms; the film is strained by +1.2% and −4.2% in the plane and +1.3% along its normal", "values": {"valence_offset_eV": 1.28, "conduction_offset_eV": 1.35, "work_of_separation_J_per_m2": 0.64, "shortest_distance_across_A": 1.81, "interface_dipole_eV": -1.38, "alignment": "staggered (type II), with the lower conduction edge in AlAs and the higher valence edge in Th₂N₂Te"}, "standard_errors": {}, "definitions": {"valence_offset_eV": "The film's valence edge less the substrate's.", "conduction_offset_eV": "The film's conduction edge less the substrate's.", "work_of_separation_J_per_m2": "The energy to part the interface into two relaxed slabs, with the film still strained.", "shortest_distance_across_A": "The shortest distance between an atom of the substrate and one of the film.", "interface_dipole_eV": "How far joining raises the film's levels against the substrate's, from where a common vacuum level puts them."}, "search": ["the learned potential PET-MAD, with D3's dispersion, relaxed 32 placings, and has a work of separation of 0.73 J/m² for this one", "AlAs ends, before relaxing and in one cell of its face, in AlAs, AlAs at 2.0 Å", "Th₂N₂Te ends, before relaxing and in one cell of its face, in Th, N at 0.3 Å, Te at 1.3 Å, N at 2.3 Å"], "other_endings": [], "bonding": "shortest distance across 1.81 Å (N–Al, the film's atom first); contacts within 1.17 times their covalent radii and 0.7 Å of both atoms' shortest: N–Al 0.7 per nm² at 1.81 Å, Th–As 3.7 per nm² at 3.21–3.76 Å, Th–Al 0.7 per nm² at 3.73 Å", "structure": {"cell_A": [[4.007, 11.334, 0.0], [-12.022, 0.0, 0.0], [0.0, 0.0, 50.4]], "symbols": "Al As Al As Al As Al As Al As Al As Al As Al As Al As Al As Al As Al As Al As Al As Al As Al As Al As Al As Al As Al As Al As Al As Al As Al As Al As Al As Al As Al As Al As Al As Al As Al As Al As Al As Al As Al As Al As Al As Al As Al As Al As Al As Al As Al As Al As Al As Al As Al As Al As Al As Al As Al As Al As Al As Th N Te N Th Th N Te N Th Th N Te N Th Th N Te N Th Th N Te N Th Th N Te N Th Th N Te N Th Th N Te N Th Th N Te N Th Th N Te N Th Th N Te N Th Th N Te N Th Th N Te N Th Th N Te N Th Th N Te N Th Th N Te N Th Th N Te N Th Th N Te N Th Th N Te N Th Th N Te N Th Th N Te N Th Th N Te N Th Th N Te N Th Th N Te N Th Th N Te N Th", "substrate_atoms": 108, "positions_from_the_learned_potential_A": [[-4.01, 10.91, 7.26], [-6.01, 4.08, 6.58], [-6.01, 2.85, 8.71], [-8.02, 1.43, 8.82], [-4.01, 11.32, 10.82], [-6.01, 4.22, 10.78], [-6.01, 2.83, 12.81], [-8.01, 1.42, 12.81], [-8.01, 0.0, 14.81], [-6.01, 4.25, 14.81], [-6.01, 2.83, 16.81], [-8.01, 1.42, 16.81], [-4.02, 11.32, 18.76], [-6.02, 4.24, 18.84], [-6.01, 2.89, 20.89], [-8.03, 1.5, 20.71], [-4.03, 10.98, 22.17], [-5.94, 3.9, 23.1], [-8.02, 5.24, 7.26], [-6.01, 9.75, 6.58], [-6.01, 8.52, 8.71], [-8.02, 7.09, 8.82], [-8.01, 5.65, 10.82], [-6.01, 9.89, 10.78], [-6.01, 8.5, 12.81], [-8.01, 7.08, 12.81], [-8.01, 5.67, 14.81], [-6.01, 9.92, 14.81], [-6.01, 8.5, 16.81], [-8.01, 7.08, 16.81], [-8.01, 5.7, 18.86], [-6.01, 9.89, 18.85], [-6.06, 8.47, 20.87], [-7.99, 6.99, 20.99], [-7.85, 5.51, 23.06], [-6.02, 9.86, 22.98], [-0.0, 10.91, 7.26], [-2.01, 4.08, 6.58], [-2.0, 2.85, 8.71], [-4.01, 1.43, 8.82], [0.0, 11.32, 10.82], [-2.0, 4.22, 10.78], [-2.0, 2.83, 12.81], [-4.01, 1.42, 12.81], [-4.01, 0.0, 14.81], [-2.0, 4.25, 14.81], [-2.0, 2.83, 16.81], [-4.01, 1.42, 16.81], [0.02, 11.29, 18.76], [-2.01, 4.25, 18.83], [-2.0, 2.81, 20.81], [-4.02, 1.43, 20.73], [0.05, 10.9, 22.22], [-2.0, 4.15, 22.88], [-4.01, 5.24, 7.26], [-2.01, 9.75, 6.58], [-2.0, 8.52, 8.71], [-4.01, 7.09, 8.82], [-4.01, 5.65, 10.82], [-2.0, 9.89, 10.78], [-2.0, 8.5, 12.81], [-4.01, 7.08, 12.81], [-4.01, 5.67, 14.81], [-2.0, 9.92, 14.81], [-2.0, 8.5, 16.81], [-4.01, 7.08, 16.81], [-4.03, 5.65, 18.78], [-2.02, 9.91, 18.82], [-2.06, 8.47, 20.81], [-4.05, 7.06, 20.83], [-4.1, 5.22, 22.39], [-2.04, 9.81, 22.88], [-8.02, 10.91, 7.26], [-10.02, 4.08, 6.58], [-10.02, 2.85, 8.71], [-0.0, 1.43, 8.82], [-8.01, 11.32, 10.82], [-10.02, 4.22, 10.78], [-10.02, 2.83, 12.81], [0.0, 1.42, 12.81], [0.0, 0.0, 14.81], [-10.02, 4.25, 14.81], [-10.02, 2.83, 16.81], [0.0, 1.42, 16.81], [-8.02, 11.31, 18.77], [-10.02, 4.27, 18.81], [-10.03, 2.9, 20.83], [0.01, 1.43, 20.78], [-8.09, 10.98, 22.36], [-10.01, 4.12, 22.91], [-0.0, 5.24, 7.26], [2.0, 9.75, 6.58], [2.0, 8.52, 8.71], [-0.0, 7.09, 8.82], [0.0, 5.65, 10.82], [2.0, 9.89, 10.78], [2.0, 8.5, 12.81], [0.0, 7.08, 12.81], [-0.0, 5.67, 14.81], [2.0, 9.92, 14.81], [2.0, 8.5, 16.81], [0.0, 7.08, 16.81], [-0.0, 5.68, 18.78], [2.02, 9.87, 18.86], [2.08, 8.49, 20.93], [0.0, 7.16, 20.77], [0.04, 5.3, 22.26], [1.98, 9.75, 23.09], [-7.4, 1.98, 43.82], [-9.6, 1.69, 43.74], [-10.0, 5.64, 42.67], [-7.81, 2.56, 41.75], [-10.1, 2.39, 41.5], [-0.45, 5.75, 40.03], [-9.17, 1.07, 39.75], [-9.38, 4.78, 38.78], [-0.76, 6.19, 37.8], [-9.45, 1.45, 37.43], [0.22, 4.83, 36.17], [1.15, 6.89, 35.8], [-8.66, 3.77, 34.82], [-0.05, 5.18, 33.84], [0.89, 7.24, 33.47], [0.93, 3.82, 32.21], [1.87, 5.88, 31.84], [-7.95, 2.76, 30.86], [0.69, 4.23, 29.86], [1.58, 6.31, 29.56], [-10.41, 2.9, 28.08], [-9.32, 5.04, 27.8], [-7.3, 1.89, 27.01], [1.09, 3.6, 26.02], [-9.98, 5.59, 25.68], [-6.6, 11.05, 43.82], [3.22, 10.76, 43.74], [-1.18, 3.38, 42.67], [-11.02, 0.29, 41.75], [-1.28, 0.13, 41.5], [-3.66, 3.48, 40.03], [-8.37, 10.14, 39.75], [-0.56, 2.52, 38.78], [-3.97, 3.93, 37.8], [3.38, 10.51, 37.43], [-2.99, 2.57, 36.17], [-2.05, 4.62, 35.8], [0.15, 1.5, 34.82], [-3.25, 2.92, 33.84], [-2.32, 4.97, 33.47], [-2.27, 1.55, 32.21], [-1.34, 3.61, 31.84], [-11.15, 0.49, 30.86], [-2.55, 1.92, 29.92], [-1.63, 4.02, 29.57], [-1.62, 0.61, 28.12], [-0.69, 2.67, 27.93], [-6.49, 10.95, 27.07], [-2.1, 1.28, 25.91], [-1.1, 3.26, 25.76], [2.21, 8.78, 43.82], [0.02, 8.49, 43.74], [-4.38, 1.11, 42.67], [1.8, 9.36, 41.75], [-0.48, 9.19, 41.5], [-6.86, 1.22, 40.03], [0.45, 7.87, 39.75], [-3.77, 0.25, 38.78], [-7.17, 1.66, 37.8], [0.17, 8.25, 37.43], [-6.19, 0.3, 36.17], [-5.26, 2.35, 35.8], [0.96, 10.57, 34.82], [-6.46, 0.65, 33.84], [-5.52, 2.7, 33.47], [-1.47, 10.62, 32.21], [-4.54, 1.34, 31.84], [1.67, 9.56, 30.86], [-1.75, 10.99, 29.9], [-4.83, 1.75, 29.58], [-0.83, 9.68, 28.1], [-3.9, 0.47, 27.88], [2.31, 8.65, 27.11], [-1.28, 10.39, 25.96], [-4.32, 1.04, 25.77], [-4.2, 4.25, 43.82], [-6.4, 3.96, 43.74], [-6.79, 7.91, 42.67], [-4.61, 4.83, 41.75], [-6.89, 4.66, 41.5], [2.75, 8.02, 40.03], [-5.96, 3.34, 39.75], [-6.17, 7.05, 38.78], [2.44, 8.46, 37.8], [-6.24, 3.71, 37.43], [-8.6, 7.1, 36.17], [-7.66, 9.16, 35.8], [-5.46, 6.04, 34.82], [-8.86, 7.45, 33.84], [-7.93, 9.5, 33.47], [-7.88, 6.09, 32.21], [-6.95, 8.14, 31.84], [-4.74, 5.03, 30.86], [-8.12, 6.42, 29.95], [-7.24, 8.57, 29.56], [-7.16, 5.08, 28.41], [-6.42, 7.12, 27.77], [-4.1, 4.12, 27.04], [-7.98, 6.26, 24.73], [-6.77, 7.96, 25.64], [-0.99, 6.52, 43.82], [-3.19, 6.22, 43.74], [-3.58, 10.18, 42.67], [-1.4, 7.09, 41.75], [-3.68, 6.93, 41.5], [-6.06, 10.29, 40.03], [-2.76, 5.61, 39.75], [-2.96, 9.32, 38.78], [-6.37, 10.73, 37.8], [-3.03, 5.98, 37.43], [-5.39, 9.37, 36.17], [-8.46, 0.09, 35.8], [-2.25, 8.3, 34.82], [-5.66, 9.72, 33.84], [-8.73, 0.43, 33.47], [-4.68, 8.36, 32.21], [-3.74, 10.41, 31.84], [-1.53, 7.29, 30.86], [-4.98, 8.7, 29.86], [-4.04, 10.81, 29.56], [-4.08, 7.39, 28.02], [-3.11, 9.47, 27.87], [-0.91, 6.4, 27.0], [-4.54, 8.1, 25.87], [-3.49, 10.07, 25.71]], "relaxed_positions_A": [[-4.01, 10.91, 7.26], [-6.01, 4.08, 6.58], [-6.01, 2.85, 8.71], [-8.02, 1.43, 8.82], [-4.01, 11.32, 10.82], [-6.01, 4.22, 10.78], [-6.01, 2.83, 12.81], [-8.01, 1.42, 12.81], [-8.01, 0.0, 14.81], [-6.01, 4.25, 14.81], [-6.01, 2.83, 16.81], [-8.01, 1.42, 16.81], [-4.02, 11.32, 18.77], [-6.02, 4.24, 18.83], [-5.99, 2.9, 20.91], [-8.02, 1.5, 20.72], [-4.01, 10.97, 22.19], [-5.96, 3.93, 23.11], [-8.02, 5.24, 7.26], [-6.01, 9.75, 6.58], [-6.01, 8.52, 8.71], [-8.02, 7.09, 8.82], [-8.01, 5.65, 10.82], [-6.01, 9.89, 10.78], [-6.01, 8.5, 12.81], [-8.01, 7.08, 12.81], [-8.01, 5.67, 14.81], [-6.01, 9.92, 14.81], [-6.01, 8.5, 16.81], [-8.01, 7.08, 16.81], [-8.01, 5.7, 18.88], [-6.01, 9.89, 18.85], [-6.07, 8.48, 20.89], [-7.99, 6.98, 21.0], [-7.89, 5.5, 23.11], [-6.0, 9.85, 22.99], [-0.0, 10.91, 7.26], [-2.01, 4.08, 6.58], [-2.0, 2.85, 8.71], [-4.01, 1.43, 8.82], [0.0, 11.32, 10.82], [-2.0, 4.22, 10.78], [-2.0, 2.83, 12.81], [-4.01, 1.42, 12.81], [-4.01, 0.0, 14.81], [-2.0, 4.25, 14.81], [-2.0, 2.83, 16.81], [-4.01, 1.42, 16.81], [0.02, 11.29, 18.78], [-2.01, 4.25, 18.82], [-2.0, 2.81, 20.82], [-4.02, 1.41, 20.77], [0.06, 10.87, 22.26], [-1.99, 4.15, 22.86], [-4.01, 5.24, 7.26], [-2.01, 9.75, 6.58], [-2.0, 8.52, 8.71], [-4.01, 7.09, 8.82], [-4.01, 5.65, 10.82], [-2.0, 9.89, 10.78], [-2.0, 8.5, 12.81], [-4.01, 7.08, 12.81], [-4.01, 5.67, 14.81], [-2.0, 9.92, 14.81], [-2.0, 8.5, 16.81], [-4.01, 7.08, 16.81], [-4.03, 5.65, 18.8], [-2.01, 9.9, 18.81], [-2.06, 8.48, 20.82], [-4.06, 7.06, 20.84], [-4.09, 5.24, 22.44], [-2.03, 9.79, 22.9], [-8.02, 10.91, 7.26], [-10.02, 4.08, 6.58], [-10.02, 2.85, 8.71], [-0.0, 1.43, 8.82], [-8.01, 11.32, 10.82], [-10.02, 4.22, 10.78], [-10.02, 2.83, 12.81], [0.0, 1.42, 12.81], [0.0, 0.0, 14.81], [-10.02, 4.25, 14.81], [-10.02, 2.83, 16.81], [0.0, 1.42, 16.81], [-8.02, 11.31, 18.79], [-10.01, 4.26, 18.8], [-10.03, 2.9, 20.85], [0.01, 1.42, 20.79], [-8.08, 10.98, 22.43], [-10.01, 4.11, 22.92], [-0.0, 5.24, 7.26], [2.0, 9.75, 6.58], [2.0, 8.52, 8.71], [-0.0, 7.09, 8.82], [0.0, 5.65, 10.82], [2.0, 9.89, 10.78], [2.0, 8.5, 12.81], [0.0, 7.08, 12.81], [0.0, 5.67, 14.81], [2.0, 9.92, 14.81], [2.0, 8.5, 16.81], [0.0, 7.08, 16.81], [0.0, 5.67, 18.79], [2.02, 9.86, 18.86], [2.08, 8.49, 20.94], [0.01, 7.15, 20.77], [0.05, 5.29, 22.27], [1.99, 9.73, 23.11], [-7.42, 2.01, 43.86], [-9.62, 1.72, 43.78], [-10.01, 5.67, 42.71], [-7.83, 2.59, 41.8], [-10.11, 2.42, 41.54], [-0.47, 5.78, 40.07], [-9.19, 1.1, 39.79], [-9.39, 4.81, 38.82], [-0.78, 6.22, 37.84], [-9.46, 1.47, 37.47], [0.2, 4.86, 36.21], [1.14, 6.92, 35.84], [-8.68, 3.8, 34.86], [-0.06, 5.21, 33.88], [0.87, 7.26, 33.51], [0.92, 3.85, 32.25], [1.85, 5.9, 31.88], [-7.96, 2.79, 30.9], [0.69, 4.25, 29.9], [1.57, 6.34, 29.6], [-10.4, 2.91, 28.14], [-9.33, 5.04, 27.84], [-7.31, 1.88, 27.01], [1.1, 3.62, 26.05], [-10.0, 5.61, 25.77], [-6.62, 11.08, 43.86], [3.2, 10.79, 43.78], [-1.2, 3.4, 42.71], [-11.04, 0.32, 41.8], [-1.3, 0.15, 41.54], [-3.67, 3.51, 40.07], [-8.38, 10.17, 39.79], [-0.58, 2.54, 38.82], [-3.99, 3.96, 37.84], [3.36, 10.54, 37.47], [-3.0, 2.59, 36.21], [-2.07, 4.65, 35.84], [0.14, 1.53, 34.86], [-3.27, 2.94, 33.88], [-2.34, 5.0, 33.51], [-2.29, 1.58, 32.25], [-1.35, 3.64, 31.88], [-11.17, 0.52, 30.9], [-2.55, 1.94, 29.94], [-1.63, 4.04, 29.59], [-1.61, 0.61, 28.18], [-0.67, 2.68, 27.96], [-6.5, 10.95, 27.05], [-2.08, 1.27, 25.94], [-1.1, 3.27, 25.81], [2.2, 8.81, 43.86], [-0.0, 8.52, 43.78], [-4.4, 1.14, 42.71], [1.79, 9.39, 41.8], [-0.5, 9.22, 41.54], [-6.88, 1.25, 40.07], [0.43, 7.9, 39.79], [-3.78, 0.28, 38.82], [-7.19, 1.69, 37.84], [0.15, 8.27, 37.47], [-6.21, 0.33, 36.21], [-5.28, 2.38, 35.84], [0.94, 10.6, 34.86], [-6.48, 0.68, 33.88], [-5.54, 2.73, 33.51], [-1.49, 10.65, 32.25], [-4.56, 1.37, 31.88], [1.65, 9.59, 30.9], [-1.76, 11.0, 29.92], [-4.84, 1.77, 29.6], [-0.82, 9.69, 28.15], [-3.9, 0.46, 27.92], [2.31, 8.66, 27.11], [-1.27, 10.38, 25.99], [-4.29, 1.03, 25.8], [-4.22, 4.28, 43.86], [-6.41, 3.98, 43.78], [-6.81, 7.94, 42.71], [-4.62, 4.85, 41.8], [-6.91, 4.69, 41.54], [2.74, 8.05, 40.07], [-5.98, 3.37, 39.79], [-6.19, 7.08, 38.82], [2.43, 8.49, 37.84], [-6.26, 3.74, 37.47], [-8.61, 7.13, 36.21], [-7.68, 9.18, 35.84], [-5.47, 6.06, 34.86], [-8.88, 7.48, 33.88], [-7.95, 9.53, 33.51], [-7.9, 6.12, 32.25], [-6.96, 8.17, 31.88], [-4.76, 5.05, 30.9], [-8.14, 6.45, 29.96], [-7.26, 8.59, 29.59], [-7.15, 5.07, 28.46], [-6.42, 7.12, 27.8], [-4.1, 4.13, 27.07], [-7.99, 6.25, 24.76], [-6.76, 7.96, 25.69], [-1.01, 6.54, 43.86], [-3.21, 6.25, 43.78], [-3.6, 10.2, 42.71], [-1.42, 7.12, 41.8], [-3.7, 6.95, 41.54], [-6.08, 10.31, 40.07], [-2.77, 5.63, 39.79], [-2.98, 9.34, 38.82], [-6.39, 10.76, 37.84], [-3.05, 6.01, 37.47], [-5.41, 9.39, 36.21], [-8.48, 0.11, 35.84], [-2.27, 8.33, 34.86], [-5.67, 9.74, 33.88], [-8.75, 0.46, 33.51], [-4.69, 8.38, 32.25], [-3.76, 10.44, 31.88], [-1.55, 7.32, 30.9], [-4.99, 8.71, 29.88], [-4.05, 10.83, 29.58], [-4.08, 7.4, 28.08], [-3.11, 9.47, 27.9], [-0.92, 6.42, 26.98], [-4.55, 8.09, 25.91], [-3.48, 10.06, 25.77]], "largest_force_eV_per_A": 0.033}, "notes_on_the_results": {"warnings": ["The joined cell has rearranged, moving an atom of N in Th₂N₂Te by 1.5 Å, and another search could end elsewhere."]}, "run_times": ["structure search with the learned potential PET-MAD and D3 (233 atoms): 446 s on 16 vCPUs (Intel Xeon).", "r²SCAN+rVV10 potentials and edges of a bulk crystal in our DFT code, 2 runs (2 to 5 atoms): 4 s each on 16 vCPUs (AMD EPYC).", "HSE06 band edges of a bulk crystal in our DFT code, 2 runs (2 to 5 atoms): 6 to 9 s each on 16 vCPUs (AMD EPYC).", "r²SCAN+rVV10 relaxation of a slab in our DFT code, 3 runs (108 to 233 atoms): 54 to 1,789 s each on 16 vCPUs (AMD EPYC).", "r²SCAN+rVV10 single point of a slab in our DFT code, 3 runs (108 to 233 atoms): 91 to 673 s each on 16 vCPUs (AMD EPYC, Intel Xeon)."]}